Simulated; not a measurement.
{"property": "nucleation of a metal on a surface: a small cluster, flat against heaped", "metal": "Au", "atoms": 4, "substrate": "monolayer 1T-PtSe₂", "series": ["Au clusters on monolayer 1T-PtSe₂, by the number of atoms", "Clusters of 4 atoms on monolayer 1T-PtSe₂, by the metal", "Clusters of 4 Au atoms, by the substrate"], "slab": "It's one free-standing layer. Its cell has 48 atoms.", "method": "Plane-wave PAW DFT, with a dipole correction, a 2×2 k-mesh and 0.03 eV of Gaussian smearing, from which the energies are extrapolated to none. r²SCAN+rVV10 (cutoff 570 eV) chose the structures. PBEsol (420 eV) and rev-vdW-DF2 (420 eV) relaxed those again wherever they give a value, with no wider search. Each of these has its own lattice constant. HSE06+D3(BJ) (420 eV) gives single points on r²SCAN+rVV10's structures. In the DFT code each final energy had a search for lower electronic states with collinear spins, which doesn't try every magnetic order. There is no spin–orbit, zero-point or thermal term, and no vibrations were calculated. The free atom is in each method's lowest state, which needn't be the real atom's.", "search": "The learned potentials PET-MAD-S v1.6.0 and PET-OMat-S v1.0.0 (with D3) and a third one relaxed 450 random, grown and altered starts, and any that split or came within 4.3 Å of its periodic image was dropped. r²SCAN+rVV10 at 450 eV on a 1×1 k-mesh shifted off Γ began to relax 17 of their low structures, and went on with 8, of which 6 had the full settings. A potential also chose some of the relaxations' steps, but every structure here ends on DFT's own forces (at most 0.06 eV/Å, or 0.08 in the other relaxed methods).", "definitions": "A cluster is heaped if an atom sits on top of others, or stands over 1.2 Å above one and clearly further from the slab, so an upright one counts. Any other is called flat, and can be tilted, puckered or even three-dimensional. Either may be a saddle. One under which a bond of the slab has parted counts apart, as reacted. Reactions, alloying and defects weren't searched for. But for their difference, the energies are of the lower of flat and heaped, and a positive binding is a gain.", "known_errors": "This method missed our own marks against measurements. In r²SCAN+rVV10, dimers' binding on metals had a median error of 47% (0.09 eV; always guessing the measured median gives 34%), too strong in 6 of 14, with the right sign in 10 of 11 changes over 0.1 eV. Lone atoms' binding, nearly all on metals, had a median error of 26% (0.53 eV; always guessing the measured median gives 15%), too strong in 21 of 26, with the right sign in 48 of 62 changes over 0.1 eV. Whether the flat cluster of six is the lower gave the observed wetting in 50 of 59 pairs, and wrongly said 'wets' in 9 and 'does not wet' in 0, while guessing that metals alone are wetted gets 50. No nitride, silica or passivated face was among these. A search of twice the effort from another seed, on 25 random pairs of this sort, ended over 0.1 eV lower for 8 of 129 structures and as much higher for 1 (by at most 1.2 eV, or 11% of that one's binding against free atoms). It found 6 forms that the first hadn't, and missed 3. With a denser mesh (and a metal one layer thicker) or a wider sheet, the binding per atom of 12 clusters of four against free atoms moved by at most 0.09 eV (2%). Heaped less flat moved by at most 0.11 eV (10% of its mean size), but for one case whose new search missed the lowest heap, by 2.0 eV.", "energies_eV": {"heaped less flat, for the whole cluster (positive if flat is lower)": {"r²SCAN+rVV10": -0.43, "PBEsol": -0.34, "rev-vdW-DF2": -0.4, "HSE06+D3(BJ)": -0.34}, "binding per atom, against lone adatoms": {"r²SCAN+rVV10": 0.84, "PBEsol": 0.72, "rev-vdW-DF2": 0.71, "HSE06+D3(BJ)": 0.83}, "binding of the last atom, against a lone adatom": {"r²SCAN+rVV10": 1.15, "PBEsol": 0.97, "rev-vdW-DF2": 0.99}, "energy per atom over the bulk metal": {"r²SCAN+rVV10": 1.43, "PBEsol": 1.31, "rev-vdW-DF2": 1.19}, "binding per atom, against free atoms": {"r²SCAN+rVV10": 2.39, "PBEsol": 2.42, "rev-vdW-DF2": 2.18, "HSE06+D3(BJ)": 2.22}, "binding against two clusters, of 2 and 2 atoms": {"r²SCAN+rVV10": 1.49, "PBEsol": 1.31, "rev-vdW-DF2": 1.24, "HSE06+D3(BJ)": 1.33}}, "agreement_on_the_sign": {"heaped less flat, for the whole cluster (positive if flat is lower)": "all 4 methods agree", "binding per atom, against lone adatoms": "all 4 methods agree"}, "structures_in_r²SCAN+rVV10": {"surface_cell_ang": [[14.74, 0.0], [7.37, 12.76]], "flat": {"shape": "planar", "raised_atoms": 0, "distances_between_neighbours_ang": [2.63, 2.68, 2.69, 2.69, 2.69], "each_atom's_nearest_in_the_slab_ang": ["Se 2.54", "Se 2.56", "Se 2.52", "Se 2.53"], "heights_over_the_clean_slab's_highest_atom_but_H_ang": [2.41, 2.54, 2.48, 2.4], "largest_move_of_a_slab_atom_but_H_ang": 0.11, "bader_charge_e": -0.09, "atoms'_Hirshfeld_moments_muB": [0.0, 0.0, 0.0, 0.0], "moment_of_the_cell_muB": 0.0, "highest_filled_and_lowest_empty_level_on_the_mesh_from_the_vacuum_eV": [-5.12, -4.78], "binding_within_the_cluster_lifted_off_and_frozen_eV": 6.77, "binding_of_that_frozen_cluster_to_the_slab_eV": 2.38, "distance_to_its_periodic_image_ang": 10.9, "atoms_from_its_middle_ang": ["Au 2.03 -1.17 -0.05", "Au 0.66 1.13 0.08", "Au -0.66 -1.14 0.02", "Au -2.02 1.18 -0.06"], "nearest_slab_atoms_ang": ["Se -1.03 -1.68 -2.41", "Se -2.87 1.60 -2.41", "Se 2.76 -1.65 -2.43", "Se 0.90 1.65 -2.41"]}, "heaped": {"shape": "planar", "raised_atoms": 1, "distances_between_neighbours_ang": [2.55, 2.57, 2.59, 2.76], "each_atom's_nearest_in_the_slab_ang": ["Se 2.73", "Se 4.80", "Se 2.42", "Se 2.52"], "heights_over_the_clean_slab's_highest_atom_but_H_ang": [2.61, 4.44, 2.16, 2.04], "largest_move_of_a_slab_atom_but_H_ang": 0.1, "bader_charge_e": -0.13, "atoms'_Hirshfeld_moments_muB": [0.0, 0.0, 0.0, 0.0], "moment_of_the_cell_muB": 0.0, "highest_filled_and_lowest_empty_level_on_the_mesh_from_the_vacuum_eV": [-5.14, -4.58], "binding_within_the_cluster_lifted_off_and_frozen_eV": 6.67, "binding_of_that_frozen_cluster_to_the_slab_eV": 2.9, "distance_to_its_periodic_image_ang": 9.5, "atoms_from_its_middle_ang": ["Au -0.24 0.44 -0.20", "Au 0.20 -1.35 1.62", "Au 1.32 -1.79 -0.65", "Au -1.27 2.70 -0.77"], "nearest_slab_atoms_ang": ["Se 2.19 -2.13 -2.89", "Se -1.51 4.22 -2.77", "Se 0.40 1.01 -2.80", "Se -3.34 1.02 -2.77"]}}, "states_in_HSE06+D3(BJ)": {"flat": {"moment_of_the_cell_muB": 0.0, "highest_filled_and_lowest_empty_level_on_the_mesh_from_the_vacuum_eV": [-5.11, -4.53]}, "heaped": {"moment_of_the_cell_muB": 0.0, "highest_filled_and_lowest_empty_level_on_the_mesh_from_the_vacuum_eV": [-5.15, -4.34]}, "clean slab": {"band_edges_from_the_vacuum_on_a_3x3_mesh_through_Gamma_eV": [-6.08, -4.12]}, "D3's_part_of_heaped_less_flat_which_can_jump_with_coordination_eV": 0.24}, "lone_adatom": {"binding_against_the_free_atom_eV": {"r²SCAN+rVV10": 1.55, "PBEsol": 1.7, "rev-vdW-DF2": 1.47, "HSE06+D3(BJ)": 1.39}, "in_r²SCAN+rVV10": {"each_atom's_nearest_in_the_slab_ang": ["Se 2.69, Se 2.69, Se 2.71"], "heights_over_the_clean_slab's_highest_atom_but_H_ang": [1.72], "largest_move_of_a_slab_atom_but_H_ang": 0.06, "bader_charge_e": 0.0, "atoms'_Hirshfeld_moments_muB": [0.1], "moment_of_the_cell_muB": 0.5, "work_function_eV": 4.87}}, "free_atom's_unpaired_electrons": {"r²SCAN+rVV10": 1.0, "PBEsol": 1.0, "rev-vdW-DF2": 1.0, "HSE06+D3(BJ)": 1.0}, "bulk_metal_cohesive_energy_eV": {"r²SCAN+rVV10": 3.82, "PBEsol": 3.73, "rev-vdW-DF2": 3.37}, "clean_slab_in_r²SCAN+rVV10": {"band_edges_from_the_vacuum_on_a_3x3_mesh_through_Gamma_eV": [-5.95, -4.36]}, "other_runs": "Those of the lone adatom, the clean slab and the other references are in this pair's record of two atoms, and each smaller cluster's in its own.", "run_times": ["relaxations with a learned potential, and not DFT, 5 runs (52 atoms): 1 to 16 s each on one shared H100.", "search for a cluster's structures on the learned potential PET-MAD-S v1.6.0 (52 atoms): 127 s on 8 vCPUs (AMD EPYC).", "search for a cluster's structures on the learned potential PET-OMat-S v1.0.0 (52 atoms): 104 s on 8 vCPUs (AMD EPYC).", "r²SCAN+rVV10 points of a first look at a cluster, in the DFT code, 8 runs (52 atoms): 154 to 398 s each on 8 vCPUs (AMD EPYC, AMD EPYC 9755, Intel Xeon).", "r²SCAN+rVV10 points of a first look at a cluster (first steps chosen on PET-MAD-S v1.6.0, corrected to them), in the DFT code, 4 runs (52 atoms): 127 to 318 s each on 8 vCPUs (AMD EPYC, AMD EPYC 9755, Intel Xeon).", "r²SCAN+rVV10 points of a first look at a cluster (first steps chosen on PET-OMat-S v1.0.0, corrected to them), in the DFT code, 5 runs (52 atoms): 160 to 301 s each on 8 vCPUs (AMD EPYC 9755, Intel Xeon).", "r²SCAN+rVV10 points that relax a cluster, in the DFT code, 4 runs (52 atoms): 34 to 95 s each on 8 vCPUs (AMD EPYC, Intel Xeon).", "r²SCAN+rVV10 points that relax a cluster (first steps chosen on PET-MAD-S v1.6.0, corrected to them), in the DFT code, 2 runs (52 atoms): 58 to 99 s each on 8 vCPUs (AMD EPYC, Intel Xeon).", "r²SCAN+rVV10 points that relax a cluster (first steps chosen on PET-OMat-S v1.0.0, corrected to them), in the DFT code (52 atoms): 59 s on 8 vCPUs (AMD EPYC).", "r²SCAN+rVV10 points that relax a cluster, with the search for lower states, in the DFT code, 3 runs (52 atoms): 478 to 637 s each on 16 vCPUs (AMD EPYC).", "r²SCAN+rVV10 points that relax a cluster, with the search for lower states (first steps chosen on PET-MAD-S v1.6.0, corrected to them), in the DFT code, 2 runs (52 atoms): 594 to 686 s each on 16 vCPUs (AMD EPYC).", "r²SCAN+rVV10 points that relax a cluster, with the search for lower states (first steps chosen on PET-OMat-S v1.0.0, corrected to them), in the DFT code (52 atoms): 529 s on 16 vCPUs (AMD EPYC).", "PBEsol points that relax a cluster, with the search for lower states (first steps chosen on PET-OMat-S v1.0.0, corrected to them), in the DFT code (52 atoms): 160 s on 16 vCPUs (AMD EPYC).", "rev-vdW-DF2 points that relax a cluster, with the search for lower states (first steps chosen on PET-OMat-S v1.0.0, corrected to them), in the DFT code (52 atoms): 226 s on 16 vCPUs (AMD EPYC).", "HSE06+D3(BJ) single point of a cluster on its slab, with the search for lower states, in the DFT code, 2 runs (52 atoms): 52 to 54 s each on one H100.", "r²SCAN+rVV10 single points of a cluster lifted off its slab, with the search for lower states, in the DFT code, 2 runs (4 atoms): 82 to 145 s each on 8 vCPUs (AMD EPYC 9755, Intel Xeon).", "PBEsol points that relax a cluster, with the search for lower states (first steps chosen on PET-MAD-S v1.6.0, corrected to them), in the DFT code (52 atoms): 474 s on 16 vCPUs (Intel Xeon).", "rev-vdW-DF2 points that relax a cluster, with the search for lower states (first steps chosen on PET-MAD-S v1.6.0, corrected to them), in the DFT code (52 atoms): 241 s on 16 vCPUs (AMD EPYC)."]}